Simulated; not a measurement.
{"series": "Ti clusters on monolayer WS₂", "what_changes": "the number of atoms", "about": "These values are gathered from the members' own records, and the series may have further members that aren't given here. A pair of members is compared in the methods that have both. The methods disagree on it if two put it in opposite orders, each by more than any stated margin, and it's otherwise too close to tell if one is within that margin. Signs are counted likewise. A percentage is null where the mean size is within the margin. Agreement between methods doesn't show that they're right.", "quantities": [{"quantity": "binding of the last atom, against a lone adatom, in eV", "methods_and_checks": ["Slab DFT in our DFT code, on the lowest flat and heaped clusters that a search with learned potentials and DFT found. Each semilocal method relaxed those, and any hybrid's or VASP's values are single points. A positive binding is a gain. One that breaks or much stretches a bond of the slab counts as reacted, and is used only where no other was found, or where most clusters react. A cluster is heaped if an atom sits on top of others, or stands over 1.2 Å above one and clearly further from the slab, so an upright one counts. Any other is called flat, and can be tilted, puckered or even three-dimensional. Either may be a saddle. This method missed our own marks against measurements. In r²SCAN+rVV10, dimers' binding on metals had a median error of 47% (0.09 eV; always guessing the measured median gives 34%), too strong in 6 of 14, with the right sign in 10 of 11 changes over 0.1 eV. Lone atoms' binding, nearly all on metals, had a median error of 26% (0.53 eV; always guessing the measured median gives 15%), too strong in 21 of 26, with the right sign in 48 of 62 changes over 0.1 eV. Whether the flat cluster of six is the lower gave the observed wetting in 50 of 59 pairs, and wrongly said 'wets' in 9 and 'does not wet' in 0, while guessing that metals alone are wetted gets 50. No nitride, silica or passivated face was among these. The search can miss a form's lowest cluster, and the slab, its mesh or a sheet's cell can be too small. A search of twice the effort from another seed, on 25 random pairs whose surface mostly stays intact, ended over 0.1 eV lower for 8 of 129 structures and as much higher for 1 (by at most 1.2 eV, or 11% of that one's binding against free atoms). It found 6 forms that the first hadn't, and missed 3. With a denser mesh (and a metal one layer thicker) or a wider sheet, the binding per atom of 12 clusters of four against free atoms moved by at most 0.09 eV (2%). Heaped less flat moved by at most 0.11 eV (10% of its mean size), but for one case whose new search missed the lowest heap, by 2.0 eV."], "members": [{"member": "2 atoms", "note": "A reacted structure lies 3.2 eV lower in r²SCAN+rVV10. Its own record lists doubts.", "r²SCAN+rVV10": 1.14, "HSE06+D3(BJ)": 1.07}, {"member": "3 atoms", "note": "A reacted structure lies 2.6 eV lower in r²SCAN+rVV10. Its own record lists doubts.", "r²SCAN+rVV10": 2.71}, {"member": "4 atoms", "note": "Its own record lists doubts.", "r²SCAN+rVV10": 1.11}, {"member": "5 atoms", "note": "A reacted structure lies 1.8 eV lower in r²SCAN+rVV10. Its own record lists doubts.", "r²SCAN+rVV10": 1.66}, {"member": "6 atoms", "note": "A reacted structure lies 5.4 eV lower in r²SCAN+rVV10. Its own record lists doubts.", "r²SCAN+rVV10": 1.89}]}, {"quantity": "energy per atom over the bulk metal, in eV", "methods_and_checks": ["Slab DFT in our DFT code, on the lowest flat and heaped clusters that a search with learned potentials and DFT found. Each semilocal method relaxed those, and any hybrid's or VASP's values are single points. A positive binding is a gain. One that breaks or much stretches a bond of the slab counts as reacted, and is used only where no other was found, or where most clusters react. A cluster is heaped if an atom sits on top of others, or stands over 1.2 Å above one and clearly further from the slab, so an upright one counts. Any other is called flat, and can be tilted, puckered or even three-dimensional. Either may be a saddle. This method missed our own marks against measurements. In r²SCAN+rVV10, dimers' binding on metals had a median error of 47% (0.09 eV; always guessing the measured median gives 34%), too strong in 6 of 14, with the right sign in 10 of 11 changes over 0.1 eV. Lone atoms' binding, nearly all on metals, had a median error of 26% (0.53 eV; always guessing the measured median gives 15%), too strong in 21 of 26, with the right sign in 48 of 62 changes over 0.1 eV. Whether the flat cluster of six is the lower gave the observed wetting in 50 of 59 pairs, and wrongly said 'wets' in 9 and 'does not wet' in 0, while guessing that metals alone are wetted gets 50. No nitride, silica or passivated face was among these. The search can miss a form's lowest cluster, and the slab, its mesh or a sheet's cell can be too small. A search of twice the effort from another seed, on 25 random pairs whose surface mostly stays intact, ended over 0.1 eV lower for 8 of 129 structures and as much higher for 1 (by at most 1.2 eV, or 11% of that one's binding against free atoms). It found 6 forms that the first hadn't, and missed 3. With a denser mesh (and a metal one layer thicker) or a wider sheet, the binding per atom of 12 clusters of four against free atoms moved by at most 0.09 eV (2%). Heaped less flat moved by at most 0.11 eV (10% of its mean size), but for one case whose new search missed the lowest heap, by 2.0 eV."], "members": [{"member": "2 atoms", "note": "A reacted structure lies 3.2 eV lower in r²SCAN+rVV10. Its own record lists doubts.", "r²SCAN+rVV10": 2.45, "PBEsol": 2.49, "rev-vdW-DF2": 2.46}, {"member": "3 atoms", "note": "A reacted structure lies 2.6 eV lower in r²SCAN+rVV10. Its own record lists doubts.", "r²SCAN+rVV10": 1.73, "PBEsol": 1.6, "rev-vdW-DF2": 1.63}, {"member": "4 atoms", "note": "Its own record lists doubts.", "r²SCAN+rVV10": 1.78, "PBEsol": 1.74, "rev-vdW-DF2": 1.75}, {"member": "5 atoms", "note": "A reacted structure lies 1.8 eV lower in r²SCAN+rVV10. Its own record lists doubts.", "r²SCAN+rVV10": 1.69, "PBEsol": 1.62, "rev-vdW-DF2": 1.65}, {"member": "6 atoms", "note": "A reacted structure lies 5.4 eV lower in r²SCAN+rVV10. Its own record lists doubts.", "r²SCAN+rVV10": 1.6, "PBEsol": 1.52, "rev-vdW-DF2": 1.56}], "agreement": {"margin": 0.04, "all methods": {"on_each_member's_sign": {"agree": 5, "disagree": 0}, "on_each_pair's_order": {"agree": 9, "disagree": 0, "too_close_to_tell": 1}}, "PBEsol against r²SCAN+rVV10": {"on_each_member's_sign": {"agree": 5, "disagree": 0}, "on_each_pair's_order": {"agree": 9, "disagree": 0, "too_close_to_tell": 1}, "mean_difference": -0.056, "mean_absolute_difference_as_percent_of_the_mean_size": 3.9, "mean_absolute_difference_in_changes_between_members_as_percent_of_their_mean_size": 21.2}, "rev-vdW-DF2 against r²SCAN+rVV10": {"on_each_member's_sign": {"agree": 5, "disagree": 0}, "on_each_pair's_order": {"agree": 9, "disagree": 0, "too_close_to_tell": 1}, "mean_difference": -0.04, "mean_absolute_difference_as_percent_of_the_mean_size": 2.4, "mean_absolute_difference_in_changes_between_members_as_percent_of_their_mean_size": 12.8}}}, {"quantity": "heaped less flat, for the whole cluster (positive if flat is lower), in eV", "methods_and_checks": ["Slab DFT in our DFT code, on the lowest flat and heaped clusters that a search with learned potentials and DFT found. Each semilocal method relaxed those, and any hybrid's or VASP's values are single points. A positive binding is a gain. One that breaks or much stretches a bond of the slab counts as reacted, and is used only where no other was found, or where most clusters react. A cluster is heaped if an atom sits on top of others, or stands over 1.2 Å above one and clearly further from the slab, so an upright one counts. Any other is called flat, and can be tilted, puckered or even three-dimensional. Either may be a saddle. This method missed our own marks against measurements. In r²SCAN+rVV10, dimers' binding on metals had a median error of 47% (0.09 eV; always guessing the measured median gives 34%), too strong in 6 of 14, with the right sign in 10 of 11 changes over 0.1 eV. Lone atoms' binding, nearly all on metals, had a median error of 26% (0.53 eV; always guessing the measured median gives 15%), too strong in 21 of 26, with the right sign in 48 of 62 changes over 0.1 eV. Whether the flat cluster of six is the lower gave the observed wetting in 50 of 59 pairs, and wrongly said 'wets' in 9 and 'does not wet' in 0, while guessing that metals alone are wetted gets 50. No nitride, silica or passivated face was among these. The search can miss a form's lowest cluster, and the slab, its mesh or a sheet's cell can be too small. A search of twice the effort from another seed, on 25 random pairs whose surface mostly stays intact, ended over 0.1 eV lower for 8 of 129 structures and as much higher for 1 (by at most 1.2 eV, or 11% of that one's binding against free atoms). It found 6 forms that the first hadn't, and missed 3. With a denser mesh (and a metal one layer thicker) or a wider sheet, the binding per atom of 12 clusters of four against free atoms moved by at most 0.09 eV (2%). Heaped less flat moved by at most 0.11 eV (10% of its mean size), but for one case whose new search missed the lowest heap, by 2.0 eV."], "members": [{"member": "3 atoms", "note": "A reacted structure lies 2.6 eV lower in r²SCAN+rVV10. Its own record lists doubts.", "r²SCAN+rVV10": 2.83, "rev-vdW-DF2": 2.95}, {"member": "4 atoms", "note": "Its own record lists doubts.", "r²SCAN+rVV10": 0.08, "PBEsol": 0.22, "rev-vdW-DF2": -0.06, "HSE06+D3(BJ)": 0.28}, {"member": "5 atoms", "note": "A reacted structure lies 1.8 eV lower in r²SCAN+rVV10. Its own record lists doubts.", "r²SCAN+rVV10": -0.05, "PBEsol": 0.37, "rev-vdW-DF2": 0.11}, {"member": "6 atoms", "note": "A reacted structure lies 5.4 eV lower in r²SCAN+rVV10. Its own record lists doubts.", "r²SCAN+rVV10": -0.32, "PBEsol": 0.24, "rev-vdW-DF2": 0.01, "HSE06+D3(BJ)": -0.39}], "agreement": {"margin": 0.05, "all methods": {"on_each_member's_sign": {"agree": 1, "disagree": 2, "too_close_to_tell": 1}, "on_each_pair's_order": {"agree": 4, "disagree": 2}}, "rev-vdW-DF2 against r²SCAN+rVV10": {"on_each_member's_sign": {"agree": 1, "disagree": 1, "too_close_to_tell": 2}, "on_each_pair's_order": {"agree": 4, "disagree": 2}, "mean_difference": 0.118, "mean_absolute_difference_as_percent_of_the_mean_size": 22.9, "mean_absolute_difference_in_changes_between_members_as_percent_of_their_mean_size": 15.1}, "PBEsol against r²SCAN+rVV10": {"on_each_member's_sign": {"agree": 1, "disagree": 1, "too_close_to_tell": 1}, "on_each_pair's_order": {"agree": 1, "disagree": 1, "too_close_to_tell": 1}, "mean_difference": 0.373, "mean_absolute_difference_as_percent_of_the_mean_size": 248.9, "mean_absolute_difference_in_changes_between_members_as_percent_of_their_mean_size": 105.0}, "HSE06+D3(BJ) against r²SCAN+rVV10": {"on_each_member's_sign": {"agree": 2, "disagree": 0}, "on_each_pair's_order": {"agree": 1, "disagree": 0}, "mean_difference": 0.065, "mean_absolute_difference_as_percent_of_the_mean_size": 67.5, "mean_absolute_difference_in_changes_between_members_as_percent_of_their_mean_size": 67.5}}}]}